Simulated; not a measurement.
{"series": "Selective deposition: Ru(tmm)(CO)₃ [tricarbonyl(trimethylenemethane)ruthenium] on a layer of each inhibitor on amorphous Al₂O₃ with 7.2 F per nm²", "what_changes": "the inhibitor", "about": "These values are gathered from the members' own records, and the series may have further members that aren't given here. A pair of members is compared in the methods that have both. The methods disagree on it if two put it in opposite orders, each by more than any stated margin, and it's otherwise too close to tell if one is within that margin. Signs are counted likewise. A percentage is null where the mean size is within the margin. Agreement between methods doesn't show that they're right.", "quantities": [{"quantity": "the whole precursor's adsorption energy on the full layer, in eV", "methods_and_checks": ["Plane-wave PAW DFT on slabs in the DFT code. Learned potentials proposed the structures, r²SCAN+rVV10 converged them, and any other method is a single point on those. Energies have no zero-point terms. Each member has the fastest of its searched reactions, by transition-state theory at 250 °C and 10 Pa, so the sort can change along the series. A product can fall back until its by-product leaves, or until a further step uses it up, which is assumed to take a second. An H atom that splits off an arriving molecule on a metal is assumed not to return. The layer is one packing in a small periodic cell, on an ideal slab, and a missing molecule repeats in every cell. A real layer has a range of gaps, and boundaries and dirt, and can spread aside to make room. A co-reactant can also change it, as by hydrolysing a silane's remaining ligands. So these numbers don't say whether a real film grows. No barrier in a layer has been checked against a measurement. Forty cases on layers were searched again, from another seed and with twice the effort. In r²SCAN+rVV10, 76 bound states moved by 0.06 eV on average (5% of the binding), and three were lower by 0.2 to 0.9 eV. 126 reactions' tops moved by 0.15 eV (13% of their mean distance from the gas's level): 12 were lower by 0.2 to 1.3 eV, and 14 higher by 0.2 to 1.0. So the fastest rate at 250 °C moved over a hundredfold on 17 of 75 faces. Both searches share their potentials and their rules for sites, and can miss the same path. These are calculated steps on ideal slabs, and no forecast of whether or where a film grows, even where the methods agree. A rule that we built on such steps called 22 of 50 published cases of selective deposition rightly (44%), where always saying “no selectivity” gets 25."], "members": [{"member": "SiMe₃(NMe₂) [(dimethylamino)trimethylsilane]", "r²SCAN+rVV10": -0.9, "rev-vdW-DF2": -0.73, "optB88-vdW": -1.09, "HSE06-D3(BJ)": -0.91, "ωB97M-V": -0.94}, {"member": "aniline", "r²SCAN+rVV10": -0.74, "rev-vdW-DF2": -0.55, "optB88-vdW": -0.87, "HSE06-D3(BJ)": -0.73, "ωB97M-V": -0.74}], "agreement": {"margin": 0.1, "all methods": {"on_each_member's_sign": {"agree": 2, "disagree": 0}, "on_each_pair's_order": {"agree": 1, "disagree": 0}}, "rev-vdW-DF2 against r²SCAN+rVV10": {"on_each_member's_sign": {"agree": 2, "disagree": 0}, "on_each_pair's_order": {"agree": 1, "disagree": 0}, "mean_difference": 0.18, "mean_absolute_difference_as_percent_of_the_mean_size": 22.0, "mean_absolute_difference_in_changes_between_members_as_percent_of_their_mean_size": 12.5}, "optB88-vdW against r²SCAN+rVV10": {"on_each_member's_sign": {"agree": 2, "disagree": 0}, "on_each_pair's_order": {"agree": 1, "disagree": 0}, "mean_difference": -0.16, "mean_absolute_difference_as_percent_of_the_mean_size": 19.5, "mean_absolute_difference_in_changes_between_members_as_percent_of_their_mean_size": 37.5}, "HSE06-D3(BJ) against r²SCAN+rVV10": {"on_each_member's_sign": {"agree": 2, "disagree": 0}, "on_each_pair's_order": {"agree": 1, "disagree": 0}, "mean_difference": 0.0, "mean_absolute_difference_as_percent_of_the_mean_size": 1.2, "mean_absolute_difference_in_changes_between_members_as_percent_of_their_mean_size": 12.5}, "ωB97M-V against r²SCAN+rVV10": {"on_each_member's_sign": {"agree": 2, "disagree": 0}, "on_each_pair's_order": {"agree": 1, "disagree": 0}, "mean_difference": -0.02, "mean_absolute_difference_as_percent_of_the_mean_size": 2.4, "mean_absolute_difference_in_changes_between_members_as_percent_of_their_mean_size": 25.0}}}, {"quantity": "the energy of the fastest reaction's top on the full layer, from the reactants, in eV", "methods_and_checks": ["Plane-wave PAW DFT on slabs in the DFT code. Learned potentials proposed the structures, r²SCAN+rVV10 converged them, and any other method is a single point on those. Energies have no zero-point terms. Each member has the fastest of its searched reactions, by transition-state theory at 250 °C and 10 Pa, so the sort can change along the series. A product can fall back until its by-product leaves, or until a further step uses it up, which is assumed to take a second. An H atom that splits off an arriving molecule on a metal is assumed not to return. The layer is one packing in a small periodic cell, on an ideal slab, and a missing molecule repeats in every cell. A real layer has a range of gaps, and boundaries and dirt, and can spread aside to make room. A co-reactant can also change it, as by hydrolysing a silane's remaining ligands. So these numbers don't say whether a real film grows. No barrier in a layer has been checked against a measurement. Forty cases on layers were searched again, from another seed and with twice the effort. In r²SCAN+rVV10, 76 bound states moved by 0.06 eV on average (5% of the binding), and three were lower by 0.2 to 0.9 eV. 126 reactions' tops moved by 0.15 eV (13% of their mean distance from the gas's level): 12 were lower by 0.2 to 1.3 eV, and 14 higher by 0.2 to 1.0. So the fastest rate at 250 °C moved over a hundredfold on 17 of 75 faces. Both searches share their potentials and their rules for sites, and can miss the same path. These are calculated steps on ideal slabs, and no forecast of whether or where a film grows, even where the methods agree. A rule that we built on such steps called 22 of 50 published cases of selective deposition rightly (44%), where always saying “no selectivity” gets 25."], "members": [{"member": "SiMe₃(NMe₂) [(dimethylamino)trimethylsilane]", "note": "Ru(tmm)(CO)₃ → Ru(tmm)(CO)₂* + CO.", "r²SCAN+rVV10": 0.94, "rev-vdW-DF2": 1.12, "optB88-vdW": 0.66, "HSE06-D3(BJ)": 0.94, "ωB97M-V": 0.72}, {"member": "aniline", "note": "Ru(tmm)(CO)₃ → Ru(tmm)(CO)₂* + CO. Somewhere on its path other bonds changed too, or an inhibitor was pushed up.", "r²SCAN+rVV10": 1.11, "rev-vdW-DF2": 1.24, "optB88-vdW": 0.92, "HSE06-D3(BJ)": 1.13, "ωB97M-V": 1.0}], "agreement": {"margin": 0.1, "all methods": {"on_each_member's_sign": {"agree": 2, "disagree": 0}, "on_each_pair's_order": {"agree": 1, "disagree": 0}}, "rev-vdW-DF2 against r²SCAN+rVV10": {"on_each_member's_sign": {"agree": 2, "disagree": 0}, "on_each_pair's_order": {"agree": 1, "disagree": 0}, "mean_difference": 0.155, "mean_absolute_difference_as_percent_of_the_mean_size": 15.1, "mean_absolute_difference_in_changes_between_members_as_percent_of_their_mean_size": 29.4}, "optB88-vdW against r²SCAN+rVV10": {"on_each_member's_sign": {"agree": 2, "disagree": 0}, "on_each_pair's_order": {"agree": 1, "disagree": 0}, "mean_difference": -0.235, "mean_absolute_difference_as_percent_of_the_mean_size": 22.9, "mean_absolute_difference_in_changes_between_members_as_percent_of_their_mean_size": 52.9}, "HSE06-D3(BJ) against r²SCAN+rVV10": {"on_each_member's_sign": {"agree": 2, "disagree": 0}, "on_each_pair's_order": {"agree": 1, "disagree": 0}, "mean_difference": 0.01, "mean_absolute_difference_as_percent_of_the_mean_size": 1.0, "mean_absolute_difference_in_changes_between_members_as_percent_of_their_mean_size": 11.8}, "ωB97M-V against r²SCAN+rVV10": {"on_each_member's_sign": {"agree": 2, "disagree": 0}, "on_each_pair's_order": {"agree": 1, "disagree": 0}, "mean_difference": -0.165, "mean_absolute_difference_as_percent_of_the_mean_size": 16.1, "mean_absolute_difference_in_changes_between_members_as_percent_of_their_mean_size": 64.7}}}]}